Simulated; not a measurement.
{"film": "amorphous In–Ga–Zn oxide (In:Ga:Zn = 10:1:1)", "defect": "an added N₂ molecule", "series": "N₂ molecules in amorphous In–Ga–Zn oxide (In:Ga:Zn = 10:1:1), from site to site", "method": "Plane-wave PAW DFT in our DFT code, at the one k-point (¼, ¼, ¼) and at the film's own fixed lattice. r²SCAN found the structures, with the middle of a smooth cutoff at 330 eV in the searches and then at 540 eV. HSE06, DD-PBE0 and HISS are single points at those structures, at 510 eV. DD-PBE0 has 1/ε∞ = 0.25 of exact exchange, by the film's calculated ε∞, and HISS is a double range-separated hybrid. An even number of electrons was relaxed without spin, and then tested for a lower magnetic state in r²SCAN, but not in the hybrids. \"HSE06, relaxed\" is no single point, but has each structure converged again in HSE06. At each charge DFT relaxed starting structures about the site. Where a first round of those gave a form of the wanted sort, with an even number of electrons, a learned potential proposed more. The lowest form of that sort was taken, which needn't be the lowest in the cell. Where hops were searched, it then settled, step by step, into any lower minimum that it reaches with its charge kept, either over less than 0.2 eV or, if that minimum is no hop away, by a way no higher than its lowest hop. The film wasn't annealed about it. Only whole, neutral N₂ was searched. The first starts lay within about 3.5 Å of the chosen O, and were followed wherever they relaxed to. No dispersion correction was added, which would lower a molecule's energy in the film. Its turning and rattling are treated as harmonic vibrations, which is crude in a wide void. A formation energy counts from the free molecule at rest. The edges are from a 2×2×2 mesh through Γ. Electrons that spread over more than a quarter of the atoms are the band's, and give no value. Atoms' charges and spins, lengths and harmonic wavenumbers are r²SCAN's, the last with all but the defect's own atoms held. A free energy adds the ideal gases, those atoms' modes and an O₂'s spin states, less the chosen O's three modes for each O of the film that those atoms include or replace, and no other change in the film's vibrations or edges. To see whether the glass itself had relaxed, each of r²SCAN's forms was undone and relaxed, which can miss a gain. A form one hop away wasn't, and may include one. It's the end of a hop that was recorded, and others may end lower. In, Ga and Zn count as bonded to O, F or N within 2.65, 2.35 and 2.5 Å, and to Cl within 0.35 more. Two anions are bonded within 2.1 Å, or 2.3 with Cl. A metal's count of O leaves out an added O₂. Its bond to O is broken or made if it passes that length by 0.15 Å on both sides. Coordinates are in Å from the middle of the defect's anions, or from the O that has most of a lone hole, as are a form's distances to the chosen site and to other forms. The film's change leaves out any atom that is added or taken out, with its bonds.", "film's_making": "The film is modelled by 7 cubic, periodic and stoichiometric cells of 177 atoms, with no surface and no hydrogen of their own. A learned potential cooled each from a melt, at 30 K/ps from 1,900 to 700 K, at no pressure. Most compositions were cooled more slowly, but those like this one then tend to crystallise. 1 more of this film's cells was dropped for beginning to crystallise. r²SCAN relaxed the cells to zero pressure, though a cube keeps a shear stress of about 1 GPa, and aged them: it put a vacancy (neutral, and +2) or a proton at each O, or a hydride beside each metal atom, relaxed, undid that and relaxed again, and kept any form that was over 0.04 eV lower with no O–O or metal–metal bond. A wider search can still find lower ones. A sputtered or ALD film isn't made so, and its structure may differ.", "known_errors": "At 30 sites of ten such defects in three compositions, r²SCAN's search was repeated with up to twice the starts and other random shakes. Of their 55 forms, 51 kept their energy within 0.05 eV. The other four differed by 0.3 to 0.5 eV (20 to 35% of r²SCAN's mean gap), two each way, so a search can miss a lower form. In cells four times as large, relaxed again in r²SCAN at the lower cutoff and with no new search, 55 formation energies moved by 0.13 eV, and 39 levels by 0.12 (root mean squares; both about 9% of that gap). Those of charged added O, of two holes and of two trapped electrons moved by up to 0.5. At the same structures, 16 r²SCAN levels differed in VASP by 0.04 eV, and 47 formation energies by 0.08 (root mean squares; 3 and 6% of that gap).", "lab_check": "No energy or level of this defect in an amorphous film was compared with a measurement, so those and their trends with composition are unchecked.", "cell": {"atoms": "In60 Ga6 Zn6 O105", "side_Å": 13.36, "film's_density_g/cm³": 6.57}, "site": "cell 4, site 165, an O that was chosen beside its cell's widest void", "cell's_gap_eV": {"r²SCAN": 1.03, "HSE06": 2.08, "DD-PBE0": 2.76, "HISS": 2.98, "HSE06, relaxed": 2.14}, "charges": [{"charge": "0", "starting_structures": "27", "it_is": "an N₂ molecule", "bonds": ["N–N at 1.098 Å"], "its_anions": [{"atom": "N", "its_metals_(and_how_many_O_each_has)": "none", "Bader_charge_e": -0.11}, {"atom": "N", "its_metals_(and_how_many_O_each_has)": "none", "Bader_charge_e": -0.01}], "from_the_chosen_site_Å": 2.6, "film's_change": {"furthest_move": "O by 0.30 Å"}, "atoms_within_3.5_Å_xyz": "N 0.06 -0.16 0.52; N -0.06 0.16 -0.52; O 0.31 -2.24 -1.52; O -0.63 2.58 -0.72; O 1.99 1.56 -1.13; O -2.25 -1.58 0.63; In 1.42 -2.44 0.20; O 2.51 -0.87 1.00; In -1.73 -2.08 -1.34; Ga -2.67 -0.05 1.47; In 1.14 2.82 0.53; O 1.13 1.71 2.34; O -1.48 0.27 2.87; O -2.15 -0.36 -2.40; In -2.40 1.60 -1.64; O -3.05 1.46 0.44; In 1.82 -0.38 2.89", "its_own_atoms'_wavenumbers_cm⁻¹": [2337, 304, 281, 230, 216, 102], "formation_energy_eV": {"r²SCAN": 1.12, "HSE06": 1.5, "DD-PBE0": 1.48, "HISS": 1.36, "HSE06, relaxed": 1.5}, "to_add_for_a_free_energy_eV": {"against": "1 bar of N₂", "100 °C": 0.62}}], "note_on_the_runs": "A run of rough relaxations has up to four, with the time of all and the steps of the longest.", "run_times": ["rough r²SCAN relaxations of a search, in our DFT code, 8 runs (177 to 179 atoms): 109 to 1,575 s each on 4 vCPUs (AMD EPYC).", "relaxations with a learned potential, and not DFT (179 atoms): 10 s on one shared H100.", "r²SCAN relaxation and single point, in our DFT code (179 atoms): 288 s on 8 vCPUs (AMD EPYC).", "single points in HSE06, DD-PBE0, HISS, with the search for lower states, in our DFT code (179 atoms): 80 s on one H100.", "HSE06 relaxation and single point, in our DFT code (179 atoms): 43 s on one H100.", "r²SCAN force constants by finite differences, in our DFT code, 2 runs (177 to 179 atoms): 502 to 525 s each on 8 vCPUs (AMD EPYC, Intel Xeon).", "the molecule N₂ in each method, with its modes, in our DFT code (2 atoms): 176 s on 8 vCPUs (AMD EPYC 9755).", "rough r²SCAN relaxations of a search, in our DFT code (177 atoms): 9 s on one H200.", "r²SCAN relaxation and single point, in our DFT code (177 atoms): 12 s on one H200.", "single points in HSE06, DD-PBE0, HISS, with the search for lower states, in our DFT code (177 atoms): 42 s on one H200.", "HSE06 relaxation and single point, in our DFT code (177 atoms): 24 s on one H200.", "single points in r²SCAN, HSE06, DD-PBE0, HISS, with the search for lower states, in our DFT code (177 atoms): 141 s on one H200.", "single points in HSE06, with the search for lower states, in our DFT code (177 atoms): 43 s on one H200."]}